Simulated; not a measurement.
{"material": "P-4m2 InGaAs₂(100) [zincblende (110)] on P4₂/mnm MgF₂(110)", "family": "junctions of semiconductors and insulators", "design": {"substrate": "MgF2", "film": "InGaAs2", "fit": 1}, "method": "One abrupt interface between two stoichiometric slabs in vacuum, at 0 K, with the film strained to the substrate. Indices are on the axes of each space group's standard setting. Each crystal was relaxed beforehand in r²SCAN+rVV10 in VASP. The learned potential PET-MAD ranked its faces and endings, and with D3 chose the arrangement, and but for magnetic metals and some other magnets set the film's thinning and inner displacements and each slab's far face, which DFT holds as they are. r²SCAN+rVV10 in our DFT code (PAW, 480 eV, dipole correction) relaxed up to 6 Å on each side of the interface, and the same atoms of each slab alone, for up to three pairs of endings. The values are those of the pair with the highest work of separation less the cost of its two cuts, which is the potential's less what the bare slabs gain in DFT. Band edges are those of the unstrained bulk crystals in HSE06, plus any spin–orbit shift from r²SCAN in VASP, lined up by the atoms' potentials in each slab's middle, and followed to the interface along any field there.", "check_against_measurements": {"summary": "The valence offsets were compared with published measurements on 103 pairs, whatever face was measured, and the conduction offsets on 40, many of them derived from measured gaps. They were 0.91 and 0.93 eV off (root mean square). Half of the valence offsets were within 0.38 eV, but 19 missed by over 1 eV, and the worst by 3.9 eV. Sorted afterwards, those with a face that is said to be made neutral by a partly filled plane, or with a warning of a field, did no better than predicting no change, and those with a gap of over 6 eV were about 1.2 eV off. The work and the dipole are unchecked. About a fifth of the library was added after this comparison: most of its magnets, ordered alloys and semimetals, every crystal of over 24 atoms, and those with Pr, Nd or a noble gas.", "properties": {"valence offset": {"bar": "missed, with a mean error in a change of 0.92 eV, against a bar of 0.35 and 1.76 for predicting no change", "least_change_taken_as_resolved": "0.95 eV"}, "conduction offset": {"bar": "missed, with a mean error in a change of 0.70 eV, against a bar of 0.35 and 1.42 for predicting no change", "least_change_taken_as_resolved": "0.95 eV"}}}, "warnings": ["Under this face, InGaAs₂'s ordered cell has planes with unlike shares of In and Ga, where a random alloy's are alike. So its bare levels and the values belong to this ordering and ending, and needn't be the alloy's.", "InGaAs₂ is a small ordered cell, which stands for a crystal whose mixed atoms are usually disordered. Its gap and band edges may differ from a random one's by a few tenths of an eV.", "Nothing tests how far the two crystals would react in time, or whether this interface could be grown. Other faces, endings or oxygen contents can give very different values."], "substrate": {"formula": "MgF2", "space_group": "P4_2/mnm", "lattice_lengths_A": [4.586, 4.586, 3.027], "face": "(110)", "cells_in_the_ending": 1, "outer_planes_before_relaxing": "F, Mg₂F₂ at 1.3 Å, F at 2.6 Å", "on_the_relaxed_bare_face": "each element's outermost atom lies at a depth of 0.0 Å for F and 1.1 Å for Mg", "hse06_gap_eV": 9.63, "r2scan_rvv10_gap_without_spin_orbit_coupling_eV": 8.14, "spin_orbit_coupling_included": false, "bare_ionisation_energy_eV": 11.37, "bare_electron_affinity_eV": 1.74}, "film": {"formula": "InGaAs2", "space_group": "P-4m2", "lattice_lengths_A": [4.129, 4.129, 5.929], "face": "(100)", "cells_in_the_ending": 1, "outer_planes_before_relaxing": "InAs, GaAs at 2.1 Å", "on_the_relaxed_bare_face": "each element's outermost atom lies at a depth of 0.0 Å for As, 0.6 Å for In and 2.1 Å for Ga", "note": "The lattice lengths are the unstrained crystal's, and the bare levels the strained film's.", "hse06_gap_eV": 0.56, "r2scan_rvv10_gap_without_spin_orbit_coupling_eV": 0.33, "spin_orbit_coupling_included": true, "bare_ionisation_energy_eV": 5.03, "bare_electron_affinity_eV": 4.47}, "fit": "3 cells of InGaAs₂(100) on 4 of MgF₂(110), with [001] along [001], in 78.5 Å² and 216 atoms; the film is strained by +4.7% and +2.1% in the plane and −1.6% along its normal", "values": {"valence_offset_eV": 6.4, "conduction_offset_eV": -2.67, "work_of_separation_J_per_m2": 0.31, "shortest_distance_across_A": 2.41, "interface_dipole_eV": 0.05, "alignment": "straddling (type I), with the lower conduction edge in InGaAs₂ and the higher valence edge in InGaAs₂"}, "standard_errors": {}, "definitions": {"valence_offset_eV": "The film's valence edge less the substrate's.", "conduction_offset_eV": "The film's conduction edge less the substrate's.", "work_of_separation_J_per_m2": "The energy to part the interface into two relaxed slabs, with the film still strained.", "shortest_distance_across_A": "The shortest distance between an atom of the substrate and one of the film.", "interface_dipole_eV": "How far joining raises the film's levels against the substrate's, from where a common vacuum level puts them."}, "search": ["the learned potential PET-MAD, with D3's dispersion, relaxed 32 placings of 2 pairs of endings, and has a work of separation of 0.31 J/m² for this one", "MgF₂ ends, before relaxing and in one cell of its face, in F, Mg₂F₂ at 1.3 Å, F at 2.6 Å", "InGaAs₂ ends, before relaxing and in one cell of its face, in InAs, GaAs at 2.1 Å", "InGaAs₂'s indices are on its ordered cell's axes, and its (100) is the (110) face of its parent zincblende"], "other_endings": ["in the same DFT with InGaAs₂ ending in GaAs, InAs at 2.1 Å, which ranks 0.04 J/m² behind: valence offset +6.15 eV, conduction offset −2.92 eV, dipole +0.03 eV and work of separation 0.27 J/m², with a bare ionisation energy of 5.25 eV for InGaAs₂ and Ga–F nearest across (its joined cell's furthest atom, of Ga, moved 0.90 Å)"], "bonding": "shortest distance across 2.41 Å (In–F, the film's atom first); contacts within 1.17 times their covalent radii and 0.7 Å of both atoms' shortest: none", "structure": {"cell_A": [[6.053, 0.0, 0.0], [0.0, 12.972, 0.0], [0.0, 0.0, 57.6]], "symbols": "F Mg Mg F F F F Mg Mg F F F F Mg Mg F F F F Mg Mg F F F F Mg Mg F F F F Mg Mg F F F F Mg Mg F F F F Mg Mg F F F F Mg Mg F F F F Mg Mg F F F F Mg Mg F F F F Mg Mg F F F F Mg Mg F F F F Mg Mg F F F F Mg Mg F F F F Mg Mg F F F F Mg Mg F F F F Mg Mg F F F F Mg Mg F F F F Mg Mg F F F F Mg Mg F F F F Mg Mg F F F F Mg Mg F F F F Mg Mg F F F Ga As In As Ga As In As Ga As In As Ga As In As Ga As In As Ga As In As Ga As In As Ga As In As Ga As In As Ga As In As Ga As In As Ga As In As Ga As In As Ga As In As Ga As In As Ga As In As Ga As In As Ga As In As", "substrate_atoms": 144, "positions_from_the_learned_potential_A": [[6.05, 0.01, 7.04], [0.0, 3.24, 8.45], [1.51, 0.0, 8.19], [1.52, 2.02, 8.24], [1.52, 4.47, 8.23], [6.05, 12.97, 9.6], [6.05, 3.25, 10.35], [0.0, 0.0, 11.57], [1.51, 3.24, 11.65], [1.51, 5.2, 11.61], [1.51, 1.29, 11.6], [0.0, 3.24, 12.9], [0.0, 0.0, 13.58], [0.0, 3.24, 14.86], [1.51, 0.0, 14.86], [1.51, 1.96, 14.86], [1.51, 4.52, 14.86], [0.0, 0.0, 16.14], [0.0, 3.24, 16.83], [0.0, 0.0, 18.11], [1.51, 3.24, 18.11], [1.51, 5.21, 18.11], [1.51, 1.28, 18.11], [0.0, 3.24, 19.39], [0.0, 0.0, 20.07], [0.0, 3.24, 21.37], [1.53, 12.97, 21.32], [1.51, 1.97, 21.39], [1.51, 4.54, 21.36], [0.01, 12.96, 22.55], [0.01, 3.32, 23.38], [0.01, 12.97, 24.43], [1.51, 3.2, 24.72], [1.5, 5.24, 24.85], [1.48, 1.22, 24.64], [6.02, 3.03, 25.96], [6.05, 6.49, 7.04], [0.0, 9.73, 8.45], [1.51, 6.49, 8.19], [1.52, 8.5, 8.24], [1.52, 10.96, 8.23], [6.05, 6.48, 9.6], [6.05, 9.73, 10.35], [0.0, 6.49, 11.57], [1.51, 9.73, 11.65], [1.51, 11.69, 11.61], [1.51, 7.77, 11.6], [0.0, 9.73, 12.9], [0.0, 6.49, 13.58], [0.0, 9.73, 14.86], [1.51, 6.49, 14.86], [1.51, 8.45, 14.86], [1.51, 11.01, 14.86], [0.0, 6.49, 16.14], [0.0, 9.73, 16.83], [0.0, 6.49, 18.11], [1.51, 9.73, 18.11], [1.51, 11.69, 18.11], [1.51, 7.77, 18.11], [0.0, 9.73, 19.39], [0.0, 6.49, 20.07], [0.0, 9.73, 21.37], [1.52, 6.48, 21.32], [1.51, 8.43, 21.36], [1.51, 11.0, 21.38], [0.01, 6.48, 22.63], [0.02, 9.66, 23.38], [0.01, 6.48, 24.52], [1.51, 9.77, 24.72], [1.48, 11.75, 24.66], [1.5, 7.73, 24.84], [6.02, 9.92, 25.96], [3.02, 0.01, 7.04], [3.03, 3.24, 8.45], [4.54, 0.0, 8.19], [4.54, 2.02, 8.24], [4.54, 4.47, 8.23], [3.02, 12.97, 9.6], [3.03, 3.25, 10.35], [3.03, 0.0, 11.57], [4.54, 3.24, 11.65], [4.54, 5.2, 11.61], [4.54, 1.29, 11.6], [3.03, 3.24, 12.9], [3.03, 0.0, 13.58], [3.03, 3.24, 14.86], [4.54, 0.0, 14.86], [4.54, 1.96, 14.86], [4.54, 4.52, 14.86], [3.03, 0.0, 16.14], [3.03, 3.24, 16.83], [3.03, 0.0, 18.11], [4.54, 3.24, 18.11], [4.54, 5.21, 18.11], [4.54, 1.28, 18.11], [3.03, 3.24, 19.39], [3.03, 0.0, 20.07], [3.02, 3.25, 21.36], [4.52, 12.97, 21.33], [4.54, 1.97, 21.4], [4.54, 4.53, 21.37], [3.02, 12.97, 22.66], [3.0, 3.34, 23.33], [3.05, 0.0, 24.67], [4.52, 3.21, 24.65], [4.57, 5.24, 24.77], [4.59, 1.24, 24.54], [3.03, 2.95, 25.8], [3.02, 6.49, 7.04], [3.03, 9.73, 8.45], [4.54, 6.49, 8.19], [4.54, 8.5, 8.24], [4.54, 10.96, 8.23], [3.02, 6.48, 9.6], [3.03, 9.73, 10.35], [3.03, 6.49, 11.57], [4.54, 9.73, 11.65], [4.54, 11.69, 11.61], [4.54, 7.77, 11.6], [3.03, 9.73, 12.9], [3.03, 6.49, 13.58], [3.03, 9.73, 14.86], [4.54, 6.49, 14.86], [4.54, 8.45, 14.86], [4.54, 11.01, 14.86], [3.03, 6.49, 16.14], [3.03, 9.73, 16.83], [3.03, 6.49, 18.11], [4.54, 9.73, 18.11], [4.54, 11.69, 18.11], [4.54, 7.77, 18.11], [3.03, 9.73, 19.39], [3.03, 6.49, 20.07], [3.02, 9.72, 21.36], [4.53, 6.48, 21.33], [4.54, 8.43, 21.38], [4.54, 11.0, 21.39], [3.02, 6.48, 22.69], [3.0, 9.64, 23.33], [3.04, 6.49, 24.63], [4.52, 9.76, 24.65], [4.59, 11.73, 24.55], [4.57, 7.73, 24.75], [3.03, 10.0, 25.81], [2.21, 4.28, 49.83], [1.13, 2.12, 50.56], [5.64, 2.12, 48.38], [4.06, 4.28, 48.23], [2.59, 4.29, 46.21], [1.22, 2.13, 46.26], [5.62, 2.12, 44.2], [4.04, 4.28, 44.2], [2.61, 4.3, 42.17], [1.24, 2.14, 42.17], [5.62, 2.12, 40.14], [4.04, 4.28, 40.14], [2.61, 4.3, 38.11], [1.24, 2.14, 38.11], [5.62, 2.12, 36.08], [4.04, 4.28, 36.08], [2.61, 4.3, 34.05], [1.24, 2.14, 34.05], [5.66, 2.09, 31.96], [4.04, 4.25, 32.07], [2.61, 4.27, 30.04], [1.22, 2.14, 29.84], [5.25, 2.29, 28.1], [3.86, 4.49, 27.98], [2.21, 8.61, 49.83], [1.13, 6.44, 50.56], [5.64, 6.45, 48.38], [4.06, 8.61, 48.23], [2.59, 8.61, 46.21], [1.22, 6.45, 46.26], [5.62, 6.44, 44.2], [4.04, 8.61, 44.2], [2.61, 8.62, 42.17], [1.24, 6.46, 42.17], [5.62, 6.44, 40.14], [4.04, 8.61, 40.14], [2.61, 8.62, 38.11], [1.24, 6.46, 38.11], [5.62, 6.44, 36.08], [4.04, 8.61, 36.08], [2.61, 8.62, 34.05], [1.24, 6.46, 34.05], [5.55, 6.47, 32.11], [4.04, 8.68, 32.07], [2.62, 8.67, 30.03], [1.35, 6.47, 30.18], [5.29, 6.46, 28.76], [3.87, 8.44, 27.97], [2.21, 12.93, 49.83], [1.13, 10.77, 50.56], [5.64, 10.77, 48.38], [4.06, 12.93, 48.23], [2.59, 12.94, 46.21], [1.22, 10.77, 46.26], [5.62, 10.77, 44.2], [4.04, 12.93, 44.2], [2.61, 12.95, 42.17], [1.24, 10.79, 42.17], [5.62, 10.77, 40.14], [4.04, 12.93, 40.14], [2.61, 12.95, 38.11], [1.24, 10.79, 38.11], [5.62, 10.77, 36.08], [4.04, 12.93, 36.08], [2.61, 12.95, 34.05], [1.24, 10.79, 34.05], [5.66, 10.84, 31.96], [4.0, 12.95, 31.94], [2.63, 12.96, 29.79], [1.23, 10.8, 29.83], [5.25, 10.65, 28.1], [3.94, 12.95, 27.64]], "relaxed_positions_A": [[6.05, 0.01, 7.04], [0.0, 3.24, 8.45], [1.51, 0.0, 8.19], [1.52, 2.02, 8.24], [1.52, 4.47, 8.23], [6.05, 12.97, 9.6], [6.05, 3.25, 10.35], [0.0, 0.0, 11.57], [1.51, 3.24, 11.65], [1.51, 5.2, 11.61], [1.51, 1.29, 11.6], [0.0, 3.24, 12.9], [0.0, 0.0, 13.58], [0.0, 3.24, 14.86], [1.51, 0.0, 14.86], [1.51, 1.96, 14.86], [1.51, 4.52, 14.86], [0.0, 0.0, 16.14], [0.0, 3.24, 16.83], [0.0, 0.0, 18.11], [1.51, 3.24, 18.11], [1.51, 5.21, 18.11], [1.51, 1.28, 18.11], [0.0, 3.24, 19.39], [0.0, 0.0, 20.07], [-0.0, 3.24, 21.38], [1.53, 12.97, 21.34], [1.51, 1.97, 21.37], [1.51, 4.54, 21.34], [0.01, 12.97, 22.57], [0.0, 3.32, 23.37], [-0.01, 12.97, 24.46], [1.5, 3.2, 24.72], [1.49, 5.23, 24.83], [1.47, 1.22, 24.63], [6.02, 3.04, 25.95], [6.05, 6.49, 7.04], [0.0, 9.73, 8.45], [1.51, 6.49, 8.19], [1.52, 8.5, 8.24], [1.52, 10.96, 8.23], [6.05, 6.48, 9.6], [6.05, 9.73, 10.35], [0.0, 6.49, 11.57], [1.51, 9.73, 11.65], [1.51, 11.69, 11.61], [1.51, 7.77, 11.6], [0.0, 9.73, 12.9], [0.0, 6.49, 13.58], [0.0, 9.73, 14.86], [1.51, 6.49, 14.86], [1.51, 8.45, 14.86], [1.51, 11.01, 14.86], [0.0, 6.49, 16.14], [0.0, 9.73, 16.83], [0.0, 6.49, 18.11], [1.51, 9.73, 18.11], [1.51, 11.69, 18.11], [1.51, 7.77, 18.11], [0.0, 9.73, 19.39], [0.0, 6.49, 20.07], [-0.0, 9.73, 21.38], [1.52, 6.48, 21.33], [1.51, 8.43, 21.34], [1.51, 11.0, 21.37], [0.01, 6.48, 22.64], [0.01, 9.65, 23.37], [0.0, 6.48, 24.55], [1.5, 9.77, 24.73], [1.47, 11.74, 24.64], [1.49, 7.73, 24.83], [6.02, 9.92, 25.95], [3.02, 0.01, 7.04], [3.03, 3.24, 8.45], [4.54, 0.0, 8.19], [4.54, 2.02, 8.24], [4.54, 4.47, 8.23], [3.02, 12.97, 9.6], [3.03, 3.25, 10.35], [3.03, 0.0, 11.57], [4.54, 3.24, 11.65], [4.54, 5.2, 11.61], [4.54, 1.29, 11.6], [3.03, 3.24, 12.9], [3.03, 0.0, 13.58], [3.03, 3.24, 14.86], [4.54, 0.0, 14.86], [4.54, 1.96, 14.86], [4.54, 4.52, 14.86], [3.03, 0.0, 16.14], [3.03, 3.24, 16.83], [3.03, 0.0, 18.11], [4.54, 3.24, 18.11], [4.54, 5.21, 18.11], [4.54, 1.28, 18.11], [3.03, 3.24, 19.39], [3.03, 0.0, 20.07], [3.02, 3.25, 21.37], [4.52, 12.97, 21.35], [4.54, 1.97, 21.38], [4.54, 4.53, 21.36], [3.01, 12.97, 22.66], [3.0, 3.34, 23.33], [3.04, -0.0, 24.7], [4.51, 3.21, 24.67], [4.56, 5.23, 24.74], [4.57, 1.25, 24.52], [3.01, 2.94, 25.81], [3.02, 6.49, 7.04], [3.03, 9.73, 8.45], [4.54, 6.49, 8.19], [4.54, 8.5, 8.24], [4.54, 10.96, 8.23], [3.02, 6.48, 9.6], [3.03, 9.73, 10.35], [3.03, 6.49, 11.57], [4.54, 9.73, 11.65], [4.54, 11.69, 11.61], [4.54, 7.77, 11.6], [3.03, 9.73, 12.9], [3.03, 6.49, 13.58], [3.03, 9.73, 14.86], [4.54, 6.49, 14.86], [4.54, 8.45, 14.86], [4.54, 11.01, 14.86], [3.03, 6.49, 16.14], [3.03, 9.73, 16.83], [3.03, 6.49, 18.11], [4.54, 9.73, 18.11], [4.54, 11.69, 18.11], [4.54, 7.77, 18.11], [3.03, 9.73, 19.39], [3.03, 6.49, 20.07], [3.02, 9.72, 21.37], [4.53, 6.48, 21.34], [4.54, 8.44, 21.36], [4.54, 11.0, 21.38], [3.01, 6.48, 22.68], [3.0, 9.63, 23.33], [3.03, 6.48, 24.65], [4.51, 9.75, 24.67], [4.57, 11.72, 24.52], [4.56, 7.73, 24.73], [3.02, 10.02, 25.81], [2.24, 4.3, 49.82], [1.16, 2.13, 50.55], [5.67, 2.14, 48.37], [4.09, 4.3, 48.22], [2.62, 4.3, 46.2], [1.25, 2.14, 46.25], [5.65, 2.13, 44.19], [4.07, 4.3, 44.19], [2.64, 4.31, 42.16], [1.27, 2.15, 42.16], [5.65, 2.13, 40.13], [4.07, 4.3, 40.13], [2.64, 4.31, 38.1], [1.27, 2.15, 38.1], [5.65, 2.13, 36.07], [4.07, 4.3, 36.06], [2.64, 4.31, 34.03], [1.27, 2.15, 34.03], [5.7, 2.1, 31.95], [4.09, 4.26, 32.06], [2.66, 4.29, 30.05], [1.28, 2.15, 29.83], [5.3, 2.29, 28.13], [3.9, 4.5, 27.98], [2.24, 8.62, 49.82], [1.16, 6.46, 50.55], [5.67, 6.46, 48.37], [4.09, 8.62, 48.22], [2.62, 8.63, 46.2], [1.25, 6.46, 46.25], [5.65, 6.46, 44.19], [4.07, 8.62, 44.19], [2.64, 8.64, 42.16], [1.27, 6.48, 42.16], [5.65, 6.46, 40.13], [4.07, 8.62, 40.13], [2.64, 8.64, 38.1], [1.27, 6.48, 38.1], [5.65, 6.46, 36.07], [4.07, 8.62, 36.06], [2.64, 8.64, 34.03], [1.27, 6.48, 34.03], [5.6, 6.47, 32.07], [4.09, 8.69, 32.06], [2.66, 8.66, 30.04], [1.39, 6.48, 30.13], [5.35, 6.48, 28.71], [3.9, 8.46, 27.97], [2.24, 12.95, 49.82], [1.16, 10.78, 50.55], [5.67, 10.78, 48.37], [4.09, 12.95, 48.22], [2.62, 12.95, 46.2], [1.25, 10.79, 46.25], [5.65, 10.78, 44.19], [4.07, 12.94, 44.19], [2.64, 12.96, 42.16], [1.27, 10.8, 42.16], [5.65, 10.78, 40.13], [4.07, 12.94, 40.13], [2.64, 12.96, 38.1], [1.27, 10.8, 38.1], [5.65, 10.78, 36.07], [4.07, 12.94, 36.06], [2.64, 12.96, 34.03], [1.27, 10.8, 34.03], [5.7, 10.85, 31.95], [4.03, 12.96, 31.93], [2.67, 12.96, 29.78], [1.28, 10.8, 29.83], [5.3, 10.67, 28.12], [3.99, 12.96, 27.63]], "largest_force_eV_per_A": 0.021}, "run_times": ["structure search with the learned potential PET-MAD and D3 (216 atoms): 484 s on 16 vCPUs (AMD EPYC).", "r²SCAN+rVV10 potentials and edges of a bulk crystal in our DFT code, 2 runs (4 to 6 atoms): 3 to 6 s each on 16 vCPUs (AMD EPYC).", "HSE06 band edges of a bulk crystal in our DFT code, 2 runs (4 to 6 atoms): 5 to 7 s each on 16 vCPUs (AMD EPYC, Intel Xeon).", "r²SCAN+rVV10 relaxation of a slab in our DFT code, 5 runs (72 to 216 atoms): 145 to 1,690 s each on 16 vCPUs (AMD EPYC).", "r²SCAN+rVV10 single point of a slab in our DFT code, 5 runs (72 to 216 atoms): 73 to 426 s each on 16 vCPUs (AMD EPYC)."]}